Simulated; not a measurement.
{"material": "amorphous As₂₈Sb₁₁Ge₆Se₄₃.₅Te₁₁.₆", "family": "chalcogenide glasses", "design": {"Ge": 6, "As": 28, "Sb": 11, "Si": 0, "Ga": 0, "chalcogens": {"Se": 79, "Te": 21}}, "nominal_atomic_percent": {"As": 28, "Sb": 11, "Ge": 6, "Se": 43.45, "Te": 11.55}, "method": "One small cell of this glass, which a learned potential quenched from the melt. r²SCAN-D3 in the DFT code relaxed the atoms without spin, in a cell whose volume the potential had set, and HSE06 was run on the result. A gap lies between a cell's highest filled and lowest empty levels at Γ. The gap without tail states leaves about four orbitals per hundred atoms out of each band. The formation energy is from the elements' crystals, with no correction. The quench is many orders of magnitude faster than any real melt's, and the glass has no hydrogen or pores, so a deposited film may be denser or lighter. This composition may crystallise or unmix when it is really melted. In tests r²SCAN-D3 lowered the potential's resting cells by 20 to 75 meV/atom, so the potential's structures are approximate.", "check_against_measurements": "None of these values has been checked against measurements.", "atoms_in_the_cell": {"As": 23, "Ge": 5, "Sb": 9, "Se": 36, "Te": 10}, "shows_crystalline_order": false, "formation_energy_ev_per_atom": -0.05, "r2scan_gap_ev": 0.693, "r2scan_gap_without_tail_states_ev": 1.473, "hse06_gap_ev": 0.932, "hse06_gap_without_tail_states_ev": 1.913, "relaxation": {"converged": true, "steps": 23, "energy_change_ev": -2.302, "largest_force_left_ev_per_angstrom": 0.042}, "structure_from_the_learned_potential": {"cubic_cell_side_angstrom": 13.738, "positions_angstrom": {"As": [[3.132, 10.489, 3.487], [10.006, 2.526, 2.761], [5.17, 9.017, 10.662], [1.429, 2.06, 13.674], [0.868, 1.439, 5.659], [9.409, 9.889, 12.072], [9.485, 9.793, 5.204], [6.08, 4.384, 2.508], [12.564, 13.506, 1.325], [4.46, 1.695, 5.143], [13.105, 3.462, 6.586], [12.518, 3.032, 2.471], [13.103, 0.182, 9.65], [0.272, 3.71, 8.818], [7.107, 2.708, 7.904], [6.163, 10.263, 0.568], [2.06, 9.986, 5.771], [11.932, 5.353, 1.778], [12.689, 1.985, 0.236], [6.074, 7.775, 8.712], [9.864, 11.405, 1.941], [1.238, 12.827, 1.155], [3.976, 0.104, 8.957]], "Ge": [[9.634, 7.849, 8.888], [4.961, 7.315, 3.446], [10.55, 4.425, 9.897], [0.415, 11.93, 12.742], [4.672, 8.695, 6.888]], "Sb": [[10.634, 6.184, 5.604], [8.087, 1.216, 4.695], [4.949, 13.194, 12.687], [8.263, 3.623, 13.232], [11.538, 11.639, 9.415], [2.647, 4.933, 1.313], [9.917, 1.106, 11.056], [13.035, 11.989, 5.882], [1.873, 9.905, 10.167]], "Se": [[4.023, 10.859, 13.354], [9.111, 1.49, 0.807], [8.717, 5.633, 8.965], [0.795, 13.722, 7.677], [0.56, 9.622, 12.407], [11.296, 8.145, 7.187], [10.785, 8.22, 10.961], [6.053, 8.771, 4.973], [9.08, 12.658, 10.055], [1.99, 2.579, 2.232], [7.754, 3.571, 5.757], [2.637, 7.68, 6.229], [1.359, 4.327, 12.852], [1.326, 4.744, 6.946], [4.886, 3.85, 0.485], [3.108, 8.336, 2.399], [9.602, 4.894, 2.393], [0.932, 10.886, 2.531], [9.152, 7.69, 4.095], [1.313, 13.138, 10.887], [10.771, 12.343, 7.044], [6.584, 6.69, 1.86], [12.802, 0.442, 4.477], [7.845, 9.39, 8.479], [7.219, 12.318, 13.671], [4.374, 5.104, 4.148], [2.847, 13.717, 4.849], [10.616, 4.338, 12.295], [11.838, 12.412, 12.997], [3.806, 10.886, 7.242], [10.525, 2.308, 8.815], [5.524, 12.538, 10.229], [13.711, 9.937, 8.463], [7.516, 2.104, 11.256], [5.913, 1.213, 3.277], [12.618, 5.556, 9.531]], "Te": [[5.979, 0.377, 7.013], [9.828, 9.045, 0.793], [3.838, 2.473, 10.164], [7.955, 11.411, 3.715], [2.0, 7.027, 10.021], [7.14, 8.496, 12.376], [4.866, 4.069, 8.212], [4.036, 6.941, 11.796], [11.621, 10.318, 3.691], [12.918, 6.455, 3.949]]}}, "structure_relaxed_by_dft": {"cubic_cell_side_angstrom": 13.738, "positions_angstrom": {"As": [[3.549, 10.711, 3.373], [9.56, 3.253, 2.854], [5.055, 8.58, 10.804], [1.072, 2.198, 0.478], [0.584, 1.761, 5.947], [8.951, 9.913, 11.772], [9.55, 9.91, 5.192], [5.865, 3.959, 2.603], [12.684, 13.353, 1.601], [4.454, 1.027, 5.096], [12.706, 3.399, 6.851], [12.118, 3.146, 2.835], [13.417, 0.418, 9.754], [0.407, 4.031, 8.729], [6.774, 2.868, 7.689], [6.205, 10.086, 0.601], [2.498, 10.327, 5.617], [12.259, 5.354, 1.67], [12.372, 1.917, 0.719], [6.026, 7.44, 8.823], [9.708, 11.738, 1.965], [1.424, 12.824, 1.261], [4.079, 0.125, 8.929]], "Ge": [[9.654, 7.751, 8.734], [5.072, 7.067, 3.55], [10.601, 4.37, 9.912], [0.517, 11.928, 12.865], [4.732, 8.427, 6.938]], "Sb": [[10.692, 6.319, 5.203], [8.161, 0.989, 4.621], [5.1, 13.121, 12.722], [8.013, 3.857, 13.068], [12.006, 11.728, 9.677], [2.742, 5.044, 1.084], [9.938, 1.121, 11.389], [13.093, 12.053, 5.942], [2.081, 10.165, 10.05]], "Se": [[4.083, 10.812, 13.475], [8.73, 1.978, 0.977], [8.833, 5.525, 8.765], [0.906, 13.736, 7.7], [0.639, 9.687, 12.194], [11.378, 8.034, 7.072], [10.659, 8.447, 10.801], [6.38, 8.009, 5.274], [9.389, 12.618, 10.324], [1.541, 3.28, 2.6], [7.663, 3.444, 5.554], [2.649, 7.847, 5.995], [1.171, 4.226, 12.891], [0.629, 5.109, 6.581], [4.656, 3.361, 0.546], [3.611, 8.415, 2.305], [9.849, 5.545, 1.834], [1.277, 10.779, 2.509], [9.245, 7.976, 3.813], [1.508, 13.386, 11.21], [10.97, 12.312, 7.384], [6.575, 6.191, 1.929], [12.693, 0.571, 4.622], [7.713, 9.135, 8.378], [7.363, 12.056, 13.494], [4.11, 4.926, 4.067], [2.773, 13.186, 4.756], [10.439, 4.443, 12.264], [11.964, 12.414, 13.171], [4.318, 10.773, 7.142], [10.425, 2.201, 9.011], [5.584, 12.528, 10.274], [0.221, 10.198, 8.28], [7.434, 1.905, 11.468], [5.97, 0.649, 3.242], [12.653, 5.548, 9.851]], "Te": [[6.209, 0.26, 7.084], [9.695, 9.372, 0.6], [4.012, 2.551, 10.019], [7.835, 11.384, 3.759], [2.094, 7.33, 9.538], [7.024, 8.126, 12.509], [4.325, 3.797, 7.598], [3.73, 6.457, 11.583], [11.573, 10.767, 3.655], [13.084, 6.746, 3.755]]}}, "run_times": ["a learned potential's quench at 0.5 K/ps in LAMMPS, 4 melts to a run, 4 runs (399 to 400 atoms): 6,671 to 8,291 s each on 4 vCPUs (AMD EPYC).", "a learned potential's quench of 6 small cells in LAMMPS (81 atoms): 256 s on 4 vCPUs (AMD EPYC).", "r²SCAN-D3 relaxation, 6 runs (81 to 83 atoms): 103 to 499 s each on 16 vCPUs (AMD EPYC).", "r²SCAN-D3 single point, 6 runs (81 to 83 atoms): 12 to 20 s each on 16 vCPUs (AMD EPYC, Intel Xeon).", "HSE06 single point, 6 runs (81 to 83 atoms): 31 to 59 s each on 16 vCPUs (AMD EPYC, Intel Xeon)."]}